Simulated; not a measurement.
{"material": "I-42d AgAlTe₂(101) on I-42m Zr₃GeO₈(101)", "family": "junctions of semiconductors and insulators", "design": {"substrate": "Zr3GeO8", "film": "AgAlTe2", "fit": 1}, "method": "One abrupt interface between two stoichiometric slabs in vacuum, at 0 K, with the film strained to the substrate. Indices are on the axes of each space group's standard setting. Each crystal was relaxed beforehand in r²SCAN+rVV10 in VASP. The learned potential PET-MAD ranked its faces and endings, and with D3 chose the arrangement, and but for magnetic metals and some other magnets set the film's thinning and inner displacements and each slab's far face, which DFT holds as they are. r²SCAN+rVV10 in our DFT code (PAW, 480 eV, dipole correction) relaxed up to 6 Å on each side of the interface, and the same atoms of each slab alone, for up to three pairs of endings. The values are those of the pair with the highest work of separation less the cost of its two cuts, which is the potential's less what the bare slabs gain in DFT. Band edges are those of the unstrained bulk crystals in HSE06, plus any spin–orbit shift from r²SCAN in VASP, lined up by the atoms' potentials in each slab's middle, and followed to the interface along any field there.", "check_against_measurements": {"summary": "The valence offsets were compared with published measurements on 103 pairs, whatever face was measured, and the conduction offsets on 40, many of them derived from measured gaps. They were 0.91 and 0.93 eV off (root mean square). Half of the valence offsets were within 0.38 eV, but 19 missed by over 1 eV, and the worst by 3.9 eV. Sorted afterwards, those with a face that is said to be made neutral by a partly filled plane, or with a warning of a field, did no better than predicting no change, and those with a gap of over 6 eV were about 1.2 eV off. The work and the dipole are unchecked. About a fifth of the library was added after this comparison: most of its magnets, ordered alloys and semimetals, every crystal of over 24 atoms, and those with Pr, Nd or a noble gas.", "properties": {"valence offset": {"bar": "missed, with a mean error in a change of 0.92 eV, against a bar of 0.35 and 1.76 for predicting no change", "least_change_taken_as_resolved": "0.95 eV"}, "conduction offset": {"bar": "missed, with a mean error in a change of 0.70 eV, against a bar of 0.35 and 1.42 for predicting no change", "least_change_taken_as_resolved": "0.95 eV"}}}, "known_limit": "Our DFT code often warns that a k-mesh, which is shifted off Γ, lacks the crystal's symmetry. For 107 bulk crystals with that warning, the HSE06 gaps were within 0.1 eV of VASP's. Its effect on the slabs is untested.", "warnings": ["Nothing tests how far the two crystals would react in time, or whether this interface could be grown. Other faces, endings or oxygen contents can give very different values."], "caution": "Some of these results are doubtful; see the notes after them.", "substrate": {"formula": "Zr3GeO8", "space_group": "I-42m", "lattice_lengths_A": [5.009, 5.009, 10.454], "face": "(101)", "cells_in_the_ending": 1, "outer_planes_before_relaxing": "O, ZrO at 0.6 Å, ZrO at 1.5 Å, O at 1.8 Å (the cut goes through a plane of O₂, and leaves it partly filled, with O)", "on_the_relaxed_bare_face": "each element's outermost atom lies at a depth of 0.0 Å for O, 0.7 Å for Zr and 3.9 Å for Ge", "hse06_gap_eV": 5.72, "r2scan_rvv10_gap_without_spin_orbit_coupling_eV": 4.58, "spin_orbit_coupling_included": true, "bare_ionisation_energy_eV": 7.41, "bare_electron_affinity_eV": 1.69}, "film": {"formula": "AgAlTe2", "space_group": "I-42d", "lattice_lengths_A": [6.338, 6.338, 12.03], "face": "(101)", "cells_in_the_ending": 1, "outer_planes_before_relaxing": "Te, Al at 0.6 Å, Te at 1.3 Å, Al at 2.0 Å", "on_the_relaxed_bare_face": "each element's outermost atom lies at a depth of 0.0 Å for Te, 1.3 Å for Al and 3.3 Å for Ag", "note": "The lattice lengths are the unstrained crystal's, and the bare levels the strained film's.", "hse06_gap_eV": 1.96, "r2scan_rvv10_gap_without_spin_orbit_coupling_eV": 1.71, "spin_orbit_coupling_included": true, "bare_ionisation_energy_eV": 5.57, "bare_electron_affinity_eV": 3.61}, "fit": "2 cells of AgAlTe₂(101) on 3 of Zr₃GeO₈(101), with [010] along [11-1], in 87.1 Å² and 208 atoms; the film is strained by +2.1% and −1.0% in the plane and −0.4% along its normal", "values": {"valence_offset_eV": 3.28, "conduction_offset_eV": -0.47, "work_of_separation_J_per_m2": 1.43, "shortest_distance_across_A": 1.74, "interface_dipole_eV": 1.45, "alignment": "straddling (type I), with the lower conduction edge in AgAlTe₂ and the higher valence edge in AgAlTe₂"}, "standard_errors": {}, "definitions": {"valence_offset_eV": "The film's valence edge less the substrate's.", "conduction_offset_eV": "The film's conduction edge less the substrate's.", "work_of_separation_J_per_m2": "The energy to part the interface into two relaxed slabs, with the film still strained.", "shortest_distance_across_A": "The shortest distance between an atom of the substrate and one of the film.", "interface_dipole_eV": "How far joining raises the film's levels against the substrate's, from where a common vacuum level puts them."}, "search": ["the learned potential PET-MAD, with D3's dispersion, relaxed 96 placings of 6 pairs of endings, and has a work of separation of 1.52 J/m² for this one", "Zr₃GeO₈ ends, before relaxing and in one cell of its face, in O, ZrO at 0.6 Å, ZrO at 1.5 Å, O at 1.8 Å (the cut goes through a plane of O₂, and leaves it partly filled, with O)", "AgAlTe₂ ends, before relaxing and in one cell of its face, in Te, Al at 0.6 Å, Te at 1.3 Å, Al at 2.0 Å"], "other_endings": ["in the same DFT with Zr₃GeO₈ ending in ZrO, O₂ at 0.8 Å, Ge at 1.4 Å, O₂ at 2.0 Å, which ranks 0.17 J/m² behind: valence offset +3.33 eV, conduction offset −0.42 eV, dipole +1.62 eV and work of separation 1.08 J/m², with a bare ionisation energy of 7.28 eV for Zr₃GeO₈ and Al–O nearest across (its joined cell's furthest atom, of Al, moved 2.45 Å; less sure, for a rearranged joined cell)", "in the same DFT with Zr₃GeO₈ ending in ZrO, O at 0.3 Å, ZrO at 1.2 Å, O₂ at 1.8 Å, which ranks 0.36 J/m² behind: valence offset +2.77 eV, conduction offset −0.98 eV, dipole +0.90 eV and work of separation 0.90 J/m², with a bare ionisation energy of 7.44 eV for Zr₃GeO₈ and Al–O nearest across (its joined cell's furthest atom, of O, moved 1.32 Å; less sure, for a rearranged joined cell)"], "bonding": "shortest distance across 1.74 Å (Al–O, the film's atom first); contacts within 1.17 times their covalent radii and 0.7 Å of both atoms' shortest: Al–O 4.6 per nm² at 1.74–1.85 Å, Te–Zr 6.9 per nm² at 2.88–3.41 Å", "structure": {"cell_A": [[-2.504, 5.796, 0.0], [-12.522, -5.796, 0.0], [0.0, 0.0, 53.76]], "symbols": "O Ge O O Zr O O Zr O O Zr O O Ge O O Zr O O Zr O O Zr O O Ge O O Zr O O Zr O O Zr O O Ge O O Zr O O Zr O O Zr O O Ge O O Zr O O Zr O O Zr O O Ge O O Zr O O Zr O O Zr O O Ge O O Zr O O Zr O O Zr O O Ge O O Zr O O Zr O O Zr O O Ge O O Zr O O Zr O O Zr O O Ge O O Zr O O Zr O O Zr O O Ge O O Zr O O Zr O O Zr O O Ge O O Zr O O Zr O O Zr O Ag Te Ag Te Al Te Al Te Ag Te Ag Te Al Te Al Te Ag Te Ag Te Al Te Al Te Ag Te Ag Te Al Te Al Te Ag Te Ag Te Al Te Al Te Ag Te Ag Te Al Te Al Te Ag Te Ag Te Al Te Al Te Ag Te Ag Te Al Te Al Te", "substrate_atoms": 144, "positions_from_the_learned_potential_A": [[-8.96, 2.66, 6.89], [-5.45, -2.1, 7.83], [-0.92, -0.42, 8.01], [-8.43, 0.33, 8.1], [-4.92, 1.47, 8.43], [-6.35, 3.43, 8.45], [-3.89, 3.19, 9.4], [-2.52, -0.63, 9.56], [-6.5, 1.21, 9.86], [-8.97, 0.8, 10.53], [-7.46, 2.69, 10.83], [-5.96, 4.0, 11.18], [-3.56, 4.85, 11.37], [-5.02, 0.37, 11.89], [-6.08, 1.69, 12.46], [-8.5, 2.54, 12.55], [-5.01, 3.82, 13.03], [-8.95, 0.0, 13.27], [-1.52, -0.46, 13.99], [-7.51, 1.47, 14.16], [-6.53, 3.39, 14.33], [-3.94, 2.93, 15.05], [-5.01, -0.89, 15.29], [-8.5, 0.39, 15.76], [-6.08, 1.24, 15.86], [-5.01, 2.55, 16.42], [-6.08, 3.86, 16.98], [-3.49, 4.7, 17.07], [-7.51, 0.19, 17.55], [-8.95, 2.17, 17.79], [-6.53, 1.71, 18.5], [-5.01, -2.16, 18.67], [-4.02, -0.24, 18.85], [-3.95, 5.07, 19.56], [-4.98, 1.29, 19.78], [-8.5, 2.58, 20.3], [-6.11, 3.41, 20.39], [-2.52, -1.09, 20.91], [-8.49, 0.31, 21.59], [-5.97, 1.19, 21.65], [-7.57, 2.42, 22.06], [-4.0, 4.29, 22.32], [-6.5, 3.94, 23.04], [-10.03, -0.07, 23.32], [-8.73, 2.02, 23.84], [-6.18, 1.53, 24.28], [-4.99, 3.37, 24.2], [-3.74, 4.95, 24.82], [-3.95, 2.66, 6.89], [-2.95, 3.69, 7.83], [-10.94, -0.42, 8.01], [-3.42, 0.33, 8.1], [-12.43, -4.33, 8.43], [-13.86, -2.37, 8.45], [-11.41, -2.61, 9.4], [-12.54, -0.63, 9.56], [-1.49, 1.21, 9.86], [-3.96, 0.8, 10.53], [-2.45, 2.69, 10.83], [-13.47, -1.79, 11.18], [-11.07, -0.94, 11.37], [-12.54, -5.42, 11.89], [-1.07, 1.69, 12.46], [-3.49, 2.54, 12.55], [-12.52, -1.97, 13.03], [-3.94, 0.0, 13.27], [-11.54, -0.46, 13.99], [-2.5, 1.47, 14.16], [-1.52, 3.39, 14.33], [-11.45, -2.86, 15.05], [-2.5, 4.91, 15.29], [-3.49, 0.39, 15.76], [-1.07, 1.24, 15.86], [-12.52, -3.25, 16.42], [-13.59, -1.94, 16.98], [-11.0, -1.09, 17.07], [-2.5, 0.19, 17.55], [-3.94, 2.17, 17.79], [-1.52, 1.71, 18.5], [-2.5, 3.63, 18.67], [-14.04, -0.24, 18.85], [-11.47, -0.7, 19.53], [-12.48, -4.5, 19.75], [-3.47, 2.55, 20.33], [-13.61, -2.36, 20.42], [-12.55, -1.03, 20.87], [-3.63, 0.19, 21.47], [-1.07, 1.06, 21.49], [-2.41, 2.52, 22.15], [-11.54, -1.52, 22.26], [-14.08, -1.64, 23.1], [-4.99, 0.08, 23.07], [-3.87, 1.88, 23.47], [-1.23, 1.76, 23.91], [-12.41, -2.38, 24.02], [-10.8, -1.33, 24.63], [-11.46, -3.13, 6.89], [-10.46, -2.1, 7.83], [-5.93, -0.42, 8.01], [-13.44, 0.33, 8.1], [-9.93, 1.47, 8.43], [-8.85, -2.37, 8.45], [-6.4, -2.61, 9.4], [-7.53, -0.63, 9.56], [-11.5, 1.21, 9.86], [-11.47, -5.0, 10.53], [-9.96, -3.1, 10.83], [-8.46, -1.79, 11.18], [-6.06, -0.94, 11.37], [-10.03, 0.37, 11.89], [-11.09, 1.69, 12.46], [-11.0, -3.26, 12.55], [-7.51, -1.97, 13.03], [-13.96, 0.0, 13.27], [-6.53, -0.46, 13.99], [-10.02, -4.33, 14.16], [-9.03, -2.4, 14.33], [-6.44, -2.86, 15.05], [-10.02, -0.89, 15.29], [-13.51, 0.39, 15.76], [-11.09, 1.24, 15.86], [-7.51, -3.25, 16.42], [-8.58, -1.94, 16.98], [-5.99, -1.09, 17.07], [-12.52, 0.19, 17.55], [-11.45, -3.63, 17.79], [-9.03, -4.09, 18.5], [-10.02, -2.16, 18.67], [-9.03, -0.24, 18.85], [-6.41, -0.67, 19.65], [-10.01, 1.28, 19.75], [-10.98, -3.22, 20.27], [-8.53, -2.38, 20.32], [-7.53, -1.07, 20.99], [-13.63, 0.28, 21.4], [-10.94, 0.98, 21.54], [-9.94, -3.58, 22.02], [-6.39, -1.46, 22.35], [-8.97, -2.0, 22.8], [-0.17, 0.2, 23.12], [-11.31, -4.04, 23.48], [-11.22, 1.51, 24.0], [-7.89, -2.51, 24.39], [-8.29, -0.42, 24.58], [-1.81, 1.93, 46.07], [-12.16, -5.08, 46.87], [-11.66, -2.84, 45.41], [-3.83, 3.19, 44.95], [-2.44, 5.45, 44.53], [-12.48, -0.84, 43.73], [-3.62, 1.36, 43.06], [-1.14, 0.76, 42.46], [-12.36, -2.72, 41.68], [-4.75, 2.42, 40.94], [-3.55, 4.84, 40.25], [-13.46, -1.46, 39.45], [-12.27, 0.82, 38.86], [-2.27, 0.41, 38.15], [-13.46, -3.21, 37.48], [-10.98, -3.78, 36.86], [-4.63, 4.34, 36.09], [-2.03, 3.68, 35.36], [-13.35, 0.31, 34.67], [-3.23, -0.2, 33.86], [-2.04, 2.08, 33.27], [-12.07, -4.13, 32.57], [-10.74, -1.95, 31.89], [-3.25, 3.27, 31.28], [-14.49, -0.15, 30.42], [-11.85, -0.87, 29.84], [-3.12, 1.37, 29.31], [-0.64, 1.14, 28.24], [-11.67, -2.49, 27.74], [-4.34, 2.76, 27.17], [-3.14, 4.97, 26.49], [-13.1, -0.79, 26.33], [-9.32, 1.93, 46.07], [-7.16, 0.71, 46.87], [-6.65, 2.96, 45.41], [-8.84, -2.61, 44.95], [-7.44, -0.35, 44.53], [-4.96, -0.84, 43.73], [-11.13, 1.36, 43.06], [-8.66, 0.76, 42.46], [-7.35, 3.08, 41.68], [-9.76, -3.38, 40.94], [-8.56, -0.95, 40.25], [-5.95, -1.46, 39.45], [-4.76, 0.82, 38.86], [-9.78, 0.41, 38.15], [-8.45, 2.59, 37.48], [-5.97, 2.01, 36.86], [-9.64, -1.46, 36.09], [-7.04, -2.12, 35.36], [-5.84, 0.31, 34.67], [-10.74, -0.2, 33.86], [-9.55, 2.08, 33.27], [-7.06, 1.67, 32.57], [-5.73, 3.85, 31.89], [-8.26, -2.52, 31.28], [-7.23, -0.06, 30.3], [-4.54, -0.87, 29.91], [-10.62, 1.48, 29.03], [-8.06, 1.13, 27.76], [-6.79, 3.37, 27.84], [-9.16, -2.58, 27.16], [-7.7, 1.14, 25.06], [-5.22, -1.12, 25.83]], "relaxed_positions_A": [[-8.96, 2.66, 6.89], [-5.45, -2.1, 7.83], [-0.92, -0.42, 8.01], [-8.43, 0.33, 8.1], [-4.92, 1.47, 8.43], [-6.35, 3.43, 8.45], [-3.89, 3.19, 9.4], [-2.52, -0.63, 9.56], [-6.5, 1.21, 9.86], [-8.97, 0.8, 10.53], [-7.46, 2.69, 10.83], [-5.96, 4.0, 11.18], [-3.56, 4.85, 11.37], [-5.02, 0.37, 11.89], [-6.08, 1.69, 12.46], [-8.5, 2.54, 12.55], [-5.01, 3.82, 13.03], [-8.95, 0.0, 13.27], [-1.52, -0.46, 13.99], [-7.51, 1.47, 14.16], [-6.53, 3.39, 14.33], [-3.94, 2.93, 15.05], [-5.01, -0.89, 15.29], [-8.5, 0.39, 15.76], [-6.08, 1.24, 15.86], [-5.01, 2.55, 16.42], [-6.08, 3.86, 16.98], [-3.49, 4.7, 17.07], [-7.51, 0.19, 17.55], [-8.95, 2.17, 17.79], [-6.53, 1.71, 18.5], [-5.01, -2.16, 18.67], [-4.02, -0.24, 18.85], [-3.96, 5.07, 19.55], [-4.99, 1.3, 19.8], [-8.48, 2.55, 20.31], [-6.1, 3.42, 20.37], [-2.53, -1.08, 20.9], [-8.51, 0.29, 21.6], [-6.0, 1.21, 21.63], [-7.59, 2.44, 22.11], [-4.0, 4.3, 22.31], [-6.49, 3.97, 23.03], [-10.02, -0.08, 23.3], [-8.82, 2.05, 23.85], [-6.25, 1.53, 24.2], [-5.01, 3.38, 24.24], [-3.72, 4.94, 24.82], [-3.95, 2.66, 6.89], [-2.95, 3.69, 7.83], [-10.94, -0.42, 8.01], [-3.42, 0.33, 8.1], [-12.43, -4.33, 8.43], [-13.86, -2.37, 8.45], [-11.41, -2.61, 9.4], [-12.54, -0.63, 9.56], [-1.49, 1.21, 9.86], [-3.96, 0.8, 10.53], [-2.45, 2.69, 10.83], [-13.47, -1.79, 11.18], [-11.07, -0.94, 11.37], [-12.54, -5.42, 11.89], [-1.07, 1.69, 12.46], [-3.49, 2.54, 12.55], [-12.52, -1.97, 13.03], [-3.94, 0.0, 13.27], [-11.54, -0.46, 13.99], [-2.5, 1.47, 14.16], [-1.52, 3.39, 14.33], [-11.45, -2.86, 15.05], [-2.5, 4.91, 15.29], [-3.49, 0.39, 15.76], [-1.07, 1.24, 15.86], [-12.52, -3.25, 16.42], [-13.59, -1.94, 16.98], [-11.0, -1.09, 17.07], [-2.5, 0.19, 17.55], [-3.94, 2.17, 17.79], [-1.52, 1.71, 18.5], [-2.5, 3.63, 18.67], [-14.04, -0.24, 18.85], [-11.48, -0.72, 19.51], [-12.49, -4.5, 19.77], [-3.47, 2.56, 20.31], [-13.61, -2.37, 20.42], [-12.55, -1.04, 20.88], [-3.63, 0.21, 21.45], [-1.08, 1.05, 21.48], [-2.42, 2.51, 22.16], [-11.53, -1.52, 22.26], [-14.08, -1.65, 23.11], [-5.02, 0.1, 23.05], [-3.89, 1.89, 23.47], [-1.25, 1.76, 23.88], [-12.4, -2.4, 24.03], [-10.65, -1.52, 24.56], [-11.46, -3.13, 6.89], [-10.46, -2.1, 7.83], [-5.93, -0.42, 8.01], [-13.44, 0.33, 8.1], [-9.93, 1.47, 8.43], [-8.85, -2.37, 8.45], [-6.4, -2.61, 9.4], [-7.53, -0.63, 9.56], [-11.5, 1.21, 9.86], [-11.47, -5.0, 10.53], [-9.96, -3.1, 10.83], [-8.46, -1.79, 11.18], [-6.06, -0.94, 11.37], [-10.03, 0.37, 11.89], [-11.09, 1.69, 12.46], [-11.0, -3.26, 12.55], [-7.51, -1.97, 13.03], [-13.96, 0.0, 13.27], [-6.53, -0.46, 13.99], [-10.02, -4.33, 14.16], [-9.03, -2.4, 14.33], [-6.44, -2.86, 15.05], [-10.02, -0.89, 15.29], [-13.51, 0.39, 15.76], [-11.09, 1.24, 15.86], [-7.51, -3.25, 16.42], [-8.58, -1.94, 16.98], [-5.99, -1.09, 17.07], [-12.52, 0.19, 17.55], [-11.45, -3.63, 17.79], [-9.03, -4.09, 18.5], [-10.02, -2.16, 18.67], [-9.03, -0.24, 18.85], [-6.44, -0.67, 19.62], [-10.0, 1.29, 19.77], [-10.98, -3.23, 20.28], [-8.51, -2.39, 20.28], [-7.53, -1.08, 20.99], [-13.64, 0.26, 21.39], [-10.97, 0.95, 21.5], [-9.94, -3.6, 22.05], [-6.32, -1.43, 22.26], [-8.88, -2.04, 22.74], [-0.18, 0.18, 23.12], [-11.33, -4.07, 23.46], [-11.29, 1.43, 23.98], [-8.06, -2.54, 24.5], [-8.29, -0.4, 24.55], [-1.77, 1.9, 46.11], [-12.12, -5.12, 46.91], [-11.61, -2.87, 45.45], [-3.79, 3.16, 44.99], [-2.39, 5.41, 44.57], [-12.43, -0.87, 43.77], [-3.58, 1.33, 43.1], [-1.1, 0.73, 42.5], [-12.32, -2.75, 41.72], [-4.71, 2.39, 40.98], [-3.51, 4.81, 40.29], [-13.42, -1.5, 39.49], [-12.23, 0.79, 38.9], [-2.23, 0.38, 38.19], [-13.42, -3.24, 37.52], [-10.94, -3.81, 36.9], [-4.59, 4.31, 36.13], [-1.99, 3.65, 35.4], [-13.31, 0.27, 34.71], [-3.18, -0.24, 33.9], [-1.99, 2.05, 33.31], [-12.03, -4.16, 32.61], [-10.7, -1.98, 31.93], [-3.21, 3.24, 31.32], [-14.47, -0.16, 30.45], [-11.83, -0.87, 29.89], [-3.14, 1.34, 29.36], [-0.66, 1.1, 28.27], [-11.69, -2.51, 27.83], [-4.3, 2.7, 27.15], [-3.11, 4.94, 26.49], [-13.05, -0.79, 26.33], [-9.28, 1.9, 46.11], [-7.11, 0.68, 46.91], [-6.61, 2.93, 45.45], [-8.8, -2.64, 44.99], [-7.4, -0.38, 44.57], [-4.92, -0.87, 43.77], [-11.09, 1.33, 43.1], [-8.62, 0.73, 42.5], [-7.31, 3.05, 41.72], [-9.72, -3.41, 40.98], [-8.52, -0.99, 40.29], [-5.9, -1.5, 39.49], [-4.72, 0.79, 38.9], [-9.74, 0.38, 38.19], [-8.41, 2.56, 37.52], [-5.93, 1.98, 36.9], [-9.59, -1.49, 36.13], [-7.0, -2.15, 35.4], [-5.8, 0.27, 34.71], [-10.7, -0.24, 33.9], [-9.51, 2.05, 33.31], [-7.02, 1.64, 32.61], [-5.69, 3.82, 31.93], [-8.22, -2.56, 31.32], [-7.2, -0.07, 30.38], [-4.5, -0.93, 29.93], [-10.5, 1.45, 29.08], [-7.98, 1.06, 27.78], [-6.74, 3.32, 27.86], [-9.2, -2.68, 27.23], [-7.74, 1.17, 25.07], [-5.21, -1.22, 25.82]], "largest_force_eV_per_A": 0.079}, "notes_on_the_results": {"warnings": ["Zr₃GeO₈'s bare levels, and so the dipole, are those of its partly filled plane, and may be far from a real surface's. So may the line-up, where the crystals hardly bond.", "The joined cell has rearranged, moving an atom of O in Zr₃GeO₈ by 2.4 Å and an atom of Al in AgAlTe₂ by 2.3 Å, and another search could end elsewhere.", "The crystals have begun to react or mix, and the values include that. These atoms have lost at least half of their shortest bonds to their own crystal, and are bonded to the other: 1 Al of AgAlTe₂ (from Te to O) and 1 Te of AgAlTe₂ (from Al to Zr)."]}, "run_times": ["structure search with the learned potential PET-MAD and D3 (208 atoms): 1,003 s on 16 vCPUs (AMD EPYC).", "r²SCAN+rVV10 potentials and edges of a bulk crystal in our DFT code, 2 runs (8 to 12 atoms): 5 to 9 s each on 16 vCPUs (AMD EPYC, Intel Xeon).", "HSE06 band edges of a bulk crystal in our DFT code, 2 runs (8 to 12 atoms): 13 to 17 s each on 16 vCPUs (AMD EPYC).", "r²SCAN+rVV10 relaxation of a slab in our DFT code, 7 runs (64 to 208 atoms): 47 to 2,866 s each on 16 vCPUs (AMD EPYC, Intel Xeon).", "r²SCAN+rVV10 single point of a slab in our DFT code, 7 runs (64 to 208 atoms): 41 to 478 s each on 16 vCPUs (AMD EPYC)."]}